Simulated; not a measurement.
{"formula": "AgSbF7", "space_group": "Pnma", "property": "orbital make-up of the electronic states", "method": {"name": "r²SCAN, with Löwdin's projections of the states", "program": "our DFT code", "known_error": "In our tests on 61 crystals, our DFT code and VASP agreed within 0.05 eV on a centre and 1 point on a share nine times in ten, but another choice of orbitals often changes a share by 10 to 60% of itself, and typically moves a centre by 0.1 eV, or by 0.3 for an early metal's d and 0.7 for a metal's p."}, "notes": ["Our DFT code projects the states on free atoms' orbitals, made orthogonal by Löwdin's method, and our own script averages over energy, so counts and shares are approximate.", "A shell's centre is the mean energy of the middle 80% of its filled states, over all its element's atoms, and its marks are the means around their 10% and 90% points. Its count includes its share of the bonds, so a formally empty shell has one too.", "What a shell has below the lowest energy that is counted, as in the 2s bands of N, O and F, is left out, so its count can be short.", "Energies are from the valence-band top, and states are counted down to −12 eV, or −17 for Sb 5s. A shell may have gaps between its marks, so its centre is a mean and needn't be a level. Weight in a distant band can pull a mark far out, and the centre too.", "The shares of the highest filled and the lowest empty state are means over any states that are degenerate with them. Those within 0.3 eV can differ, since a flatter band nearby can outweigh that state.", "The rest of the states lies in shells that aren't named, such as most elements' outer s, or in no orbital, as between the atoms. Most metals' empty p shells aren't projected on, so their neighbours' counts and shares take in part of that weight.", "These states are calculated without spin–orbit coupling, which would split Sb 5p.", "The remaining notes are on the crystal's structure and ground state.", "r²SCAN can choose the wrong magnetic order, or give one to a crystal that really has none."], "caution": "The crystal's structure or ground state is in some doubt; see the notes after the results.", "structure": {"cell": {"a": 7.728, "b": 7.217, "c": 10.279}, "sites": [["Ag", "4c", 0.1342, 0.25, 0.2431], ["Sb", "4c", 0.2967, 0.25, 0.5575], ["F", "4c", 0.0185, 0.25, 0.024], ["F", "4c", 0.0805, 0.25, 0.6371], ["F", "4c", 0.387, 0.25, 0.193], ["F", "8d", 0.1228, 0.5613, 0.171], ["F", "8d", 0.2231, 0.0708, 0.4324]], "relaxed_in": "r²SCAN", "starting_structure": "a guess, made by putting other elements into another crystal's structure, and relaxing or resizing it with learned potentials"}, "values": {"filled_shells": {"Ag 4d": {"electrons_per_atom": 9.3, "centre_eV": -1.81, "lower_mark_eV": -4.3, "upper_mark_eV": -0.4}, "Sb 5s": {"electrons_per_atom": 0.6, "centre_eV": -8.04, "lower_mark_eV": -8.1, "upper_mark_eV": -7.7}, "Sb 5p": {"electrons_per_atom": 0.8, "centre_eV": -4.84, "lower_mark_eV": -5.3, "upper_mark_eV": -2.8}, "F 2p": {"electrons_per_atom": 5.6, "centre_eV": -2.8, "lower_mark_eV": -5.2, "upper_mark_eV": -1.3}}, "shares_within_0.3_eV_of_the_valence_band_top_percent": {"Ag 4d": 51, "F 2p": 46, "the rest": 3}, "shares_within_0.3_eV_of_the_conduction_band_bottom_percent": {"Ag 4d": 61, "F 2p": 33, "the rest": 6}, "shares_of_the_highest_filled_state_percent": {"Ag 4d": 51, "F 2p": 45, "the rest": 4}, "shares_of_the_lowest_empty_state_percent": {"Ag 4d": 62, "F 2p": 30, "Sb 5s": 1, "the rest": 6}}, "ground_state": {"method": "r²SCAN", "program": "our DFT code", "energy_above_hull_meV_per_atom": 0, "magnetic_order": "antiferromagnetic"}, "notes_on_the_results": {"notes": ["The remaining notes are on the crystal's structure and ground state.", "Without a U, the gap in r²SCAN of a compound with moments on an open d shell can be several times too narrow."]}, "run_times": {"this_property": ["Our DFT code, r²SCAN single point with density of states (36 atoms, 48 k-points, 336-point k-mesh for the density of states, spin-polarised): 5.6 min on 16 vCPUs (AMD EPYC)."]}}